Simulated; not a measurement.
{"property": "nucleation of a metal on a surface: a small cluster, flat against heaped", "metal": "Mg", "atoms": 5, "substrate": "α-cristobalite SiO₂(101) with 4.9 F per nm²", "series": ["Mg clusters on α-cristobalite SiO₂(101) with 4.9 F per nm², by the number of atoms", "Clusters of 5 atoms on α-cristobalite SiO₂(101) with 4.9 F per nm², by the metal", "Clusters of 5 Mg atoms, by the substrate"], "slab": "The slab was cut from the bulk crystal, with two sheets of tetrahedra. Its lowest layers are held at the bulk's places, and their cut bonds are capped with H. Its top was annealed with the learned potential PET-MAD-S 1.6, and r²SCAN+rVV10 then chose among several forms. Its cell has 104 atoms.", "method": "Plane-wave PAW DFT, with a dipole correction, a 2×2 k-mesh and 0.03 eV of Gaussian smearing, from which the energies are extrapolated to none. r²SCAN+rVV10 (cutoff 570 eV) chose the structures. PBEsol (510 eV) and rev-vdW-DF2 (510 eV) relaxed those again wherever they give a value, with no wider search. All are on r²SCAN+rVV10's lattice. In the DFT code each final energy had a search for lower electronic states with collinear spins, which doesn't try every magnetic order. There is no spin–orbit, zero-point or thermal term, and no vibrations were calculated. The free atom is in each method's lowest state, which needn't be the real atom's.", "search": "The learned potentials PET-MAD-S v1.6.0 and PET-OMat-S v1.0.0 (with D3) and a third one relaxed 490 random, grown and altered starts, and any that split or came within 4.3 Å of its periodic image was dropped. r²SCAN+rVV10 at 450 eV on a 1×1 k-mesh shifted off Γ began to relax 22 of their low structures, and went on with 8, of which 4 had the full settings. A potential also chose some of the relaxations' steps, but every structure here ends on DFT's own forces (at most 0.06 eV/Å, or 0.08 in the other relaxed methods).", "definitions": "A cluster is heaped if an atom sits on top of others, or stands over 1.2 Å above one and clearly further from the slab, so an upright one counts. Any other is called flat, and can be tilted, puckered or even three-dimensional. Either may be a saddle. One under which a bond of the slab has parted counts apart, as reacted. Reactions, alloying and defects weren't searched for. But for their difference, the energies are of the lower of flat and heaped, and a positive binding is a gain.", "known_errors": "This method missed our own marks against measurements. In r²SCAN+rVV10, dimers' binding on metals had a median error of 47% (0.09 eV; always guessing the measured median gives 34%), too strong in 6 of 14, with the right sign in 10 of 11 changes over 0.1 eV. Lone atoms' binding, nearly all on metals, had a median error of 26% (0.53 eV; always guessing the measured median gives 15%), too strong in 21 of 26, with the right sign in 48 of 62 changes over 0.1 eV. Whether the flat cluster of six is the lower gave the observed wetting in 50 of 59 pairs, and wrongly said 'wets' in 9 and 'does not wet' in 0, while guessing that metals alone are wetted gets 50. No nitride, silica or passivated face was among these. A search of twice the effort from another seed, on 25 random pairs of this sort, ended over 0.1 eV lower for 8 of 129 structures and as much higher for 1 (by at most 1.2 eV, or 11% of that one's binding against free atoms). It found 6 forms that the first hadn't, and missed 3. With a denser mesh (and a metal one layer thicker) or a wider sheet, the binding per atom of 12 clusters of four against free atoms moved by at most 0.09 eV (2%). Heaped less flat moved by at most 0.11 eV (10% of its mean size), but for one case whose new search missed the lowest heap, by 2.0 eV.", "doubts": ["Some of these results are doubtful; see the notes after them."], "note": "Its flat form's atoms differ in height by 1.0 Å, so that form isn't a level layer.", "energies_eV": {"heaped less flat, for the whole cluster (positive if flat is lower)": {"r²SCAN+rVV10": -0.72, "PBEsol": -0.76, "rev-vdW-DF2": -0.47}, "binding per atom, against lone adatoms": {"r²SCAN+rVV10": 0.39, "PBEsol": 0.44, "rev-vdW-DF2": 0.21}, "binding of the last atom, against a lone adatom": {"r²SCAN+rVV10": 0.43, "PBEsol": 0.49, "rev-vdW-DF2": 0.24}, "energy per atom over the bulk metal": {"r²SCAN+rVV10": 1.3, "PBEsol": 1.22, "rev-vdW-DF2": 1.03}, "binding per atom, against free atoms": {"r²SCAN+rVV10": 0.52, "PBEsol": 0.49, "rev-vdW-DF2": 0.34}, "binding against two clusters, of 3 and 2 atoms": {"r²SCAN+rVV10": 1.3, "PBEsol": 1.41, "rev-vdW-DF2": 0.78}}, "agreement_on_the_sign": {"heaped less flat, for the whole cluster (positive if flat is lower)": "all 3 methods agree", "binding per atom, against lone adatoms": "all 3 methods agree"}, "changes_of_form": ["Of the flat structures that r²SCAN+rVV10 followed, 1 came too near its periodic image and 4 became heaped. So the one that is given may be barely stable, or a saddle."], "structures_in_r²SCAN+rVV10": {"surface_cell_ang": [[12.86, 0.0], [-2.05, 12.69]], "flat": {"shape": "planar", "raised_atoms": 0, "distances_between_neighbours_ang": [3.17, 3.18, 3.18, 3.19, 3.28, 3.29, 3.59], "each_atom's_nearest_in_the_slab_ang": ["F 3.40", "F 3.71", "F 3.35", "F 3.67", "F 3.62"], "heights_over_the_clean_slab's_highest_atom_but_H_ang": [2.78, 2.49, 2.8, 1.89, 1.8], "largest_move_of_a_slab_atom_but_H_ang": 0.08, "bader_charge_e": 0.21, "atoms'_Hirshfeld_moments_muB": [0.0, 0.0, 0.0, 0.0, 0.0], "moment_of_the_cell_muB": 0.0, "highest_filled_and_lowest_empty_level_on_the_mesh_from_the_vacuum_eV": [-3.77, -2.84], "binding_within_the_cluster_lifted_off_and_frozen_eV": 1.39, "binding_of_that_frozen_cluster_to_the_slab_eV": 0.49, "distance_to_its_periodic_image_ang": 7.5, "atoms_from_its_middle_ang": ["Mg 3.10 -1.26 0.43", "Mg 0.70 0.79 0.14", "Mg -1.65 2.91 0.45", "Mg -2.42 -0.04 -0.47", "Mg 0.28 -2.40 -0.55"], "nearest_slab_atoms_ang": ["F -1.23 2.49 -2.85", "F 2.48 -0.67 -2.86", "F 2.34 2.99 -2.36", "O -1.55 -1.81 -3.77"]}, "heaped": {"shape": "three-dimensional", "raised_atoms": 2, "distances_between_neighbours_ang": [2.95, 2.95, 2.97, 3.18, 3.2, 3.21, 3.27, 3.28, 3.29], "each_atom's_nearest_in_the_slab_ang": ["F 5.80", "F 3.53", "F 3.29", "F 4.44", "F 3.75"], "heights_over_the_clean_slab's_highest_atom_but_H_ang": [4.48, 2.27, 1.95, 3.83, 1.93], "largest_move_of_a_slab_atom_but_H_ang": 0.08, "bader_charge_e": 0.19, "atoms'_Hirshfeld_moments_muB": [0.0, 0.0, 0.0, 0.2, -0.1], "moment_of_the_cell_muB": 0.0, "highest_filled_and_lowest_empty_level_on_the_mesh_from_the_vacuum_eV": [-3.8, -2.56], "binding_within_the_cluster_lifted_off_and_frozen_eV": 2.23, "binding_of_that_frozen_cluster_to_the_slab_eV": 0.37, "distance_to_its_periodic_image_ang": 8.4, "atoms_from_its_middle_ang": ["Mg -0.48 0.37 1.59", "Mg -0.29 -1.57 -0.62", "Mg 0.81 1.17 -0.94", "Mg 2.42 -0.83 0.94", "Mg -2.46 0.86 -0.96"], "nearest_slab_atoms_ang": ["F 2.76 0.13 -3.38", "F -2.79 -2.56 -2.90", "F -0.98 3.32 -3.38", "F 2.59 3.81 -2.90"]}}, "lone_adatom": {"binding_against_the_free_atom_eV": {"r²SCAN+rVV10": 0.13, "PBEsol": 0.05, "rev-vdW-DF2": 0.13}, "in_r²SCAN+rVV10": {"each_atom's_nearest_in_the_slab_ang": ["F 3.79"], "heights_over_the_clean_slab's_highest_atom_but_H_ang": [1.8], "largest_move_of_a_slab_atom_but_H_ang": 0.03, "bader_charge_e": 0.08, "atoms'_Hirshfeld_moments_muB": [0.0], "moment_of_the_cell_muB": 0.0, "highest_filled_and_lowest_empty_level_on_the_mesh_from_the_vacuum_eV": [-4.94, -2.24]}}, "free_atom's_unpaired_electrons": {"r²SCAN+rVV10": 0.0, "PBEsol": 0.0, "rev-vdW-DF2": 0.0, "HSE06+D3(BJ)": 0.0}, "bulk_metal_cohesive_energy_eV": {"r²SCAN+rVV10": 1.82, "PBEsol": 1.72, "rev-vdW-DF2": 1.37}, "clean_slab_in_r²SCAN+rVV10": {"band_edges_from_the_vacuum_on_a_2x2_mesh_through_Gamma_eV": [-9.39, -2.32]}, "other_runs": "Those of the lone adatom, the clean slab and the other references are in this pair's record of two atoms, and each smaller cluster's in its own.", "notes_on_the_results": {"doubts": ["The program questioned the state or energy of the flat cluster of 4 in HSE06+D3(BJ) (dispersion_reference_change)."]}, "run_times": ["relaxations with a learned potential, and not DFT, 5 runs (109 atoms): 2 to 38 s each on one shared H100.", "search for a cluster's structures on the learned potential PET-MAD-S v1.6.0 (109 atoms): 576 s on 8 vCPUs (AMD EPYC).", "search for a cluster's structures on the learned potential PET-OMat-S v1.0.0 (109 atoms): 705 s on 8 vCPUs (AMD EPYC).", "r²SCAN+rVV10 points of a first look at a cluster, in the DFT code, 8 runs (109 atoms): 94 to 838 s each on 8 vCPUs (AMD EPYC, Intel Xeon).", "r²SCAN+rVV10 points of a first look at a cluster (first steps chosen on PET-MAD-S v1.6.0, corrected to them), in the DFT code, 8 runs (109 atoms): 135 to 532 s each on 8 vCPUs (AMD EPYC, Intel Xeon).", "r²SCAN+rVV10 points of a first look at a cluster (first steps chosen on PET-OMat-S v1.0.0, corrected to them), in the DFT code, 6 runs (109 atoms): 133 to 507 s each on 8 vCPUs (AMD EPYC, Intel Xeon).", "r²SCAN+rVV10 points that relax a cluster, in the DFT code, 8 runs (109 atoms): 60 to 1,057 s each on 8 vCPUs (AMD EPYC, Intel Xeon).", "r²SCAN+rVV10 points that relax a cluster, with the search for lower states, in the DFT code, 5 runs (109 atoms): 327 to 1,323 s each on 16 vCPUs (AMD EPYC, Intel Xeon).", "PBEsol points that relax a cluster, with the search for lower states, in the DFT code, 2 runs (109 atoms): 93 to 342 s each on 16 vCPUs (AMD EPYC, Intel Xeon).", "rev-vdW-DF2 points that relax a cluster, with the search for lower states, in the DFT code, 2 runs (109 atoms): 205 to 215 s each on 16 vCPUs (AMD EPYC).", "r²SCAN+rVV10 single points of a cluster lifted off its slab, with the search for lower states, in the DFT code, 2 runs (5 atoms): 340 to 630 s each on 8 vCPUs (AMD EPYC 9755, Intel Xeon)."]}